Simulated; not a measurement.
{"material": "I4/mmm Ba₂SnO₄(001) on Pnma PrScO₃(101)", "family": "junctions of semiconductors and insulators", "design": {"substrate": "PrScO3", "film": "Ba2SnO4", "fit": 1}, "method": "One abrupt interface between two stoichiometric slabs in vacuum, at 0 K, with the film strained to the substrate. Indices are on the axes of each space group's standard setting. Each crystal was relaxed beforehand in r²SCAN+rVV10 in VASP. The learned potential PET-MAD ranked its faces and endings, and with D3 chose the arrangement, and but for magnetic metals and some other magnets set the film's thinning and inner displacements and each slab's far face, which DFT holds as they are. r²SCAN+rVV10 in our DFT code (PAW, 480 eV, dipole correction) relaxed up to 6 Å on each side of the interface, and the same atoms of each slab alone, for up to three pairs of endings. The values are those of the pair with the highest work of separation less the cost of its two cuts, which is the potential's less what the bare slabs gain in DFT. Band edges are those of the unstrained bulk crystals in HSE06, plus any spin–orbit shift from r²SCAN in VASP, lined up by the atoms' potentials in each slab's middle, and followed to the interface along any field there.", "check_against_measurements": {"summary": "The valence offsets were compared with published measurements on 103 pairs, whatever face was measured, and the conduction offsets on 40, many of them derived from measured gaps. They were 0.91 and 0.93 eV off (root mean square). Half of the valence offsets were within 0.38 eV, but 19 missed by over 1 eV, and the worst by 3.9 eV. Sorted afterwards, those with a face that is said to be made neutral by a partly filled plane, or with a warning of a field, did no better than predicting no change, and those with a gap of over 6 eV were about 1.2 eV off. The work and the dipole are unchecked. About a fifth of the library was added after this comparison: most of its magnets, ordered alloys and semimetals, every crystal of over 24 atoms, and those with Pr, Nd or a noble gas.", "properties": {"valence offset": {"bar": "missed, with a mean error in a change of 0.92 eV, against a bar of 0.35 and 1.76 for predicting no change", "least_change_taken_as_resolved": "0.95 eV"}, "conduction offset": {"bar": "missed, with a mean error in a change of 0.70 eV, against a bar of 0.35 and 1.42 for predicting no change", "least_change_taken_as_resolved": "0.95 eV"}}}, "known_limit": "Our DFT code often warns that a k-mesh, which is shifted off Γ, lacks the crystal's symmetry. For 107 bulk crystals with that warning, the HSE06 gaps were within 0.1 eV of VASP's. Its effect on the slabs is untested.", "warnings": ["The 4f electrons of Pr are held in the core, as for a trivalent atom, by pslibrary's PAW files with an added f projector that was set by agreement with VASP.", "In real PrScO₃, 4f levels can lie inside this gap, which may then be narrower by over 1 eV, with a higher valence edge, and neither code has them.", "Nothing tests how far the two crystals would react in time, or whether this interface could be grown. Other faces, endings or oxygen contents can give very different values."], "caution": "Some of these results are doubtful; see the notes after them.", "substrate": {"formula": "PrScO3", "space_group": "Pnma", "lattice_lengths_A": [5.805, 8.038, 5.608], "face": "(101)", "cells_in_the_ending": 1, "outer_planes_before_relaxing": "O₃, Sc₄O at 0.5 Å, O₃ at 0.9 Å, Pr₂O₄ at 2.3 Å (the cut goes through a plane of O₄, and leaves it partly filled, with O₃)", "on_the_relaxed_bare_face": "each element's outermost atom lies at a depth of 0.0 Å for O, 0.2 Å for Sc and 1.9 Å for Pr", "hse06_gap_eV": 6.07, "r2scan_rvv10_gap_without_spin_orbit_coupling_eV": 4.87, "spin_orbit_coupling_included": true, "bare_ionisation_energy_eV": 5.91, "bare_electron_affinity_eV": -0.15}, "film": {"formula": "Ba2SnO4", "space_group": "I4/mmm", "lattice_lengths_A": [4.144, 4.144, 13.277], "face": "(001)", "cells_in_the_ending": 1, "outer_planes_before_relaxing": "BaO, SnO₂ at 2.1 Å", "on_the_relaxed_bare_face": "each element's outermost atom lies at a depth of 0.0 Å for O, 0.1 Å for Ba and 2.1 Å for Sn", "note": "The lattice lengths are the unstrained crystal's, and the bare levels the strained film's.", "hse06_gap_eV": 4.42, "r2scan_rvv10_gap_without_spin_orbit_coupling_eV": 3.47, "spin_orbit_coupling_included": true, "bare_ionisation_energy_eV": 4.69, "bare_electron_affinity_eV": 0.27}, "fit": "4 cells of Ba₂SnO₄(001) on 1 of PrScO₃(101), with [100] along [010], in 64.9 Å² and 184 atoms; the film is strained by −2.6% and −3.0% in the plane and +2.3% along its normal", "values": {"valence_offset_eV": -0.03, "conduction_offset_eV": -1.68, "work_of_separation_J_per_m2": 2.23, "shortest_distance_across_A": 2.08, "interface_dipole_eV": -1.25, "alignment": "between types I and II, as the two valence edges are nearly level"}, "standard_errors": {}, "definitions": {"valence_offset_eV": "The film's valence edge less the substrate's.", "conduction_offset_eV": "The film's conduction edge less the substrate's.", "work_of_separation_J_per_m2": "The energy to part the interface into two relaxed slabs, with the film still strained.", "shortest_distance_across_A": "The shortest distance between an atom of the substrate and one of the film.", "interface_dipole_eV": "How far joining raises the film's levels against the substrate's, from where a common vacuum level puts them."}, "search": ["the learned potential PET-MAD, with D3's dispersion, relaxed 30 placings of 3 pairs of endings, and has a work of separation of 2.31 J/m² for this one", "PrScO₃ ends, before relaxing and in one cell of its face, in O₃, Sc₄O at 0.5 Å, O₃ at 0.9 Å, Pr₂O₄ at 2.3 Å (the cut goes through a plane of O₄, and leaves it partly filled, with O₃)", "Ba₂SnO₄ ends, before relaxing and in one cell of its face, in BaO, SnO₂ at 2.1 Å", "the potential has no spin, and was given La in place of Pr"], "other_endings": ["in the same DFT with PrScO₃ ending in O, Pr₂O₄ at 1.4 Å, Pr₂ at 1.7 Å, O₄ at 3.1 Å (the cut goes through a plane of O₄, and leaves it partly filled, with O), which ranks 0.57 J/m² behind: valence offset +0.00 eV, conduction offset −1.64 eV, dipole −1.56 eV and work of separation 1.65 J/m², with a bare ionisation energy of 6.25 eV for PrScO₃ and O–Pr nearest across (its joined cell's furthest atom, of O, moved 0.58 Å)", "in the same DFT with PrScO₃ ending in Pr₂O₂, O₄ at 1.6 Å, Sc₄O at 2.1 Å, O₃ at 2.5 Å (the cut goes through a plane of Pr₄O₄, and leaves it partly filled, with Pr₂O₂), which ranks 1.16 J/m² behind: valence offset −0.12 eV, conduction offset −1.76 eV, dipole −1.16 eV and work of separation 1.08 J/m², with a bare ionisation energy of 5.74 eV for PrScO₃ and O–Pr nearest across (its joined cell's furthest atom, of O, moved 0.47 Å)"], "bonding": "shortest distance across 2.08 Å (O–Sc, the film's atom first); contacts within 1.17 times their covalent radii and 0.7 Å of both atoms' shortest: O–Sc 6.2 per nm² at 2.08–2.11 Å, Ba–O 15.4 per nm² at 2.59–3.12 Å", "structure": {"cell_A": [[8.038, 0.0, 0.0], [0.0, 8.071, 0.0], [0.0, 0.0, 53.76]], "symbols": "O Pr Pr O O O O Pr Pr O O O O Sc Sc Sc Sc O O O O Pr Pr O O O O Pr Pr O O O O Sc Sc Sc Sc O O O O Pr Pr O O O O Pr Pr O O O O Sc Sc Sc Sc O O O O Pr Pr O O O O Pr Pr O O O O Sc Sc Sc Sc O O O O Pr Pr O O O O Pr Pr O O O O Sc Sc Sc Sc O O O O Ba Sn O O Ba O O Ba Sn O O Ba O O Ba Sn O O Ba O O Ba Sn O O Ba O O Ba Sn O O Ba O O Ba Sn O O Ba O O Ba Sn O O Ba O O Ba Sn O O Ba O O Ba Sn O O Ba O O Ba Sn O O Ba O O Ba Sn O O Ba O O Ba Sn O O Ba O", "substrate_atoms": 100, "positions_from_the_learned_potential_A": [[2.01, 2.83, 7.29], [2.01, 4.88, 8.12], [2.01, 0.9, 8.31], [4.58, 3.85, 8.57], [7.47, 3.85, 8.57], [3.65, 6.98, 8.42], [0.37, 6.97, 8.42], [6.03, 1.95, 8.74], [6.03, 5.67, 8.73], [6.03, 7.88, 9.9], [3.65, 1.5, 10.01], [0.38, 1.5, 10.01], [2.01, 4.11, 10.27], [8.03, 7.53, 10.41], [0.01, 3.55, 10.54], [4.01, 3.55, 10.54], [4.03, 7.53, 10.41], [6.03, 2.92, 10.81], [4.5, 5.55, 10.9], [7.57, 5.55, 10.91], [2.01, 7.37, 11.0], [2.01, 1.38, 12.27], [2.01, 5.43, 12.38], [4.42, 7.98, 12.52], [7.64, 7.98, 12.52], [3.59, 3.18, 12.54], [0.43, 3.17, 12.54], [6.03, 5.84, 12.69], [6.03, 1.66, 12.79], [6.03, 3.87, 13.99], [3.58, 5.63, 14.16], [0.44, 5.63, 14.16], [2.01, 0.14, 14.28], [0.0, 3.62, 14.56], [0.0, 7.66, 14.56], [4.02, 7.66, 14.56], [4.02, 3.62, 14.56], [6.03, 7.1, 14.83], [4.46, 1.61, 14.96], [7.6, 1.61, 14.96], [2.01, 3.37, 15.12], [2.01, 5.54, 16.3], [2.01, 1.39, 16.41], [4.46, 4.09, 16.57], [7.6, 4.09, 16.57], [3.58, 7.32, 16.58], [0.44, 7.32, 16.58], [6.03, 1.95, 16.73], [6.03, 5.88, 16.85], [6.03, 8.05, 18.02], [3.58, 1.73, 18.19], [0.44, 1.73, 18.19], [2.01, 4.32, 18.32], [0.0, 7.79, 18.59], [0.0, 3.76, 18.59], [4.02, 3.76, 18.59], [4.02, 7.79, 18.59], [6.03, 3.2, 18.86], [4.46, 5.79, 18.99], [7.6, 5.79, 18.99], [2.01, 7.54, 19.16], [2.01, 1.64, 20.33], [2.01, 5.57, 20.45], [4.46, 0.19, 20.6], [7.6, 0.19, 20.6], [3.58, 3.43, 20.61], [0.44, 3.43, 20.61], [6.03, 6.12, 20.77], [6.03, 1.98, 20.88], [6.03, 4.17, 22.09], [3.59, 5.91, 22.25], [0.43, 5.91, 22.25], [2.01, 0.44, 22.34], [0.02, 3.88, 22.61], [0.03, 7.94, 22.66], [3.99, 7.94, 22.66], [4.0, 3.89, 22.61], [6.03, 7.4, 22.94], [4.47, 1.88, 22.95], [7.59, 1.88, 22.95], [2.01, 3.66, 23.13], [2.01, 5.77, 24.48], [2.01, 1.77, 24.58], [4.4, 4.2, 24.59], [7.65, 4.2, 24.59], [3.47, 7.71, 24.68], [0.55, 7.71, 24.68], [6.03, 2.18, 24.75], [6.03, 5.92, 24.85], [6.03, 0.23, 26.24], [3.61, 1.89, 26.38], [0.42, 1.89, 26.38], [2.01, 4.33, 26.34], [7.93, 8.0, 26.65], [0.02, 3.95, 26.7], [4.0, 3.95, 26.7], [4.13, 8.0, 26.65], [6.03, 3.56, 26.72], [4.34, 5.99, 26.68], [7.73, 5.99, 26.69], [8.04, 7.98, 46.47], [2.01, 5.96, 46.41], [8.04, 7.98, 44.4], [8.04, 5.96, 44.4], [2.01, 7.97, 44.4], [2.01, 5.96, 42.39], [0.0, 7.98, 42.29], [2.01, 5.96, 39.73], [0.0, 7.97, 39.63], [2.01, 5.96, 37.62], [2.01, 7.97, 37.62], [0.0, 5.96, 37.62], [4.02, 3.94, 35.61], [2.01, 5.96, 35.51], [8.02, 7.96, 32.92], [2.01, 5.97, 32.85], [0.0, 7.98, 30.83], [0.06, 5.96, 30.79], [2.01, 8.02, 30.82], [2.01, 5.9, 28.8], [3.94, 3.9, 28.78], [4.02, 7.98, 46.47], [6.03, 5.96, 46.41], [4.02, 7.98, 44.4], [4.02, 5.96, 44.4], [6.03, 7.97, 44.4], [6.03, 5.96, 42.39], [4.02, 7.98, 42.29], [6.03, 5.96, 39.73], [4.02, 7.97, 39.63], [6.03, 5.96, 37.62], [6.03, 7.97, 37.62], [4.02, 5.96, 37.62], [0.0, 3.94, 35.61], [6.03, 5.96, 35.51], [4.04, 7.97, 32.92], [6.03, 5.97, 32.85], [4.02, 7.98, 30.83], [3.97, 5.96, 30.8], [6.03, 7.92, 30.75], [6.03, 5.9, 28.79], [0.07, 3.9, 28.78], [8.04, 3.94, 46.47], [2.01, 1.92, 46.41], [8.04, 3.94, 44.4], [8.04, 1.92, 44.4], [2.01, 3.94, 44.4], [2.01, 1.92, 42.39], [0.0, 3.94, 42.29], [2.01, 1.92, 39.73], [0.0, 3.94, 39.63], [2.01, 1.92, 37.62], [2.01, 3.94, 37.62], [0.0, 1.92, 37.62], [4.02, 7.97, 35.61], [2.01, 1.92, 35.51], [8.02, 3.96, 32.95], [2.01, 1.91, 32.85], [0.0, 3.94, 30.88], [7.99, 1.92, 30.85], [2.01, 3.91, 30.88], [2.01, 1.96, 28.8], [3.95, 8.03, 28.7], [4.02, 3.94, 46.47], [6.03, 1.92, 46.41], [4.02, 3.94, 44.4], [4.02, 1.92, 44.4], [6.03, 3.94, 44.4], [6.03, 1.92, 42.39], [4.02, 3.94, 42.29], [6.03, 1.92, 39.73], [4.02, 3.94, 39.63], [6.03, 1.92, 37.62], [6.03, 3.94, 37.62], [4.02, 1.92, 37.62], [0.0, 7.97, 35.61], [6.03, 1.92, 35.51], [4.04, 3.95, 32.95], [6.03, 1.91, 32.86], [4.02, 3.94, 30.87], [4.07, 1.92, 30.85], [6.03, 3.98, 30.79], [6.03, 1.96, 28.81], [0.07, 8.03, 28.7]], "relaxed_positions_A": [[2.01, 2.83, 7.29], [2.01, 4.88, 8.12], [2.01, 0.9, 8.31], [4.58, 3.85, 8.57], [7.47, 3.85, 8.57], [3.65, 6.98, 8.42], [0.37, 6.97, 8.42], [6.03, 1.95, 8.74], [6.03, 5.67, 8.73], [6.03, 7.88, 9.9], [3.65, 1.5, 10.01], [0.38, 1.5, 10.01], [2.01, 4.11, 10.27], [8.03, 7.53, 10.41], [0.01, 3.55, 10.54], [4.01, 3.55, 10.54], [4.03, 7.53, 10.41], [6.03, 2.92, 10.81], [4.5, 5.55, 10.9], [7.57, 5.55, 10.91], [2.01, 7.37, 11.0], [2.01, 1.38, 12.27], [2.01, 5.43, 12.38], [4.42, 7.98, 12.52], [7.64, 7.98, 12.52], [3.59, 3.18, 12.54], [0.43, 3.17, 12.54], [6.03, 5.84, 12.69], [6.03, 1.66, 12.79], [6.03, 3.87, 13.99], [3.58, 5.63, 14.16], [0.44, 5.63, 14.16], [2.01, 0.14, 14.28], [0.0, 3.62, 14.56], [0.0, 7.66, 14.56], [4.02, 7.66, 14.56], [4.02, 3.62, 14.56], [6.03, 7.1, 14.83], [4.46, 1.61, 14.96], [7.6, 1.61, 14.96], [2.01, 3.37, 15.12], [2.01, 5.54, 16.3], [2.01, 1.39, 16.41], [4.46, 4.09, 16.57], [7.6, 4.09, 16.57], [3.58, 7.32, 16.58], [0.44, 7.32, 16.58], [6.03, 1.95, 16.73], [6.03, 5.88, 16.85], [6.03, 8.05, 18.02], [3.58, 1.73, 18.19], [0.44, 1.73, 18.19], [2.01, 4.32, 18.32], [0.0, 7.79, 18.59], [0.0, 3.76, 18.59], [4.02, 3.76, 18.59], [4.02, 7.79, 18.59], [6.03, 3.2, 18.86], [4.46, 5.79, 18.99], [7.6, 5.79, 18.99], [2.01, 7.54, 19.16], [2.01, 1.64, 20.33], [2.01, 5.57, 20.45], [4.46, 0.19, 20.6], [7.6, 0.19, 20.6], [3.58, 3.43, 20.61], [0.44, 3.43, 20.61], [6.03, 6.12, 20.77], [6.03, 1.98, 20.88], [6.03, 4.17, 22.08], [3.58, 5.91, 22.26], [0.44, 5.91, 22.26], [2.01, 0.45, 22.34], [0.02, 3.88, 22.59], [0.02, 7.94, 22.63], [4.0, 7.94, 22.63], [4.0, 3.88, 22.59], [6.03, 7.39, 22.94], [4.47, 1.88, 22.96], [7.59, 1.88, 22.96], [2.01, 3.65, 23.13], [2.01, 5.76, 24.4], [2.01, 1.73, 24.53], [4.42, 4.22, 24.58], [7.64, 4.22, 24.58], [3.46, 7.7, 24.67], [0.56, 7.7, 24.67], [6.03, 2.23, 24.73], [6.03, 5.96, 24.84], [6.03, 0.27, 26.17], [3.61, 1.91, 26.34], [0.41, 1.91, 26.34], [2.01, 4.39, 26.33], [7.92, 8.02, 26.6], [0.02, 3.98, 26.65], [4.0, 3.98, 26.65], [4.13, 8.02, 26.6], [6.03, 3.59, 26.73], [4.36, 6.02, 26.68], [7.7, 6.02, 26.68], [8.04, 7.99, 46.44], [2.01, 5.97, 46.38], [8.04, 7.99, 44.37], [8.04, 5.98, 44.37], [2.01, 7.99, 44.37], [2.01, 5.97, 42.36], [-0.0, 8.0, 42.26], [2.01, 5.97, 39.7], [0.0, 7.99, 39.6], [2.01, 5.97, 37.59], [2.01, 7.99, 37.59], [-0.0, 5.97, 37.59], [4.02, 3.96, 35.58], [2.01, 5.97, 35.48], [8.02, 7.98, 32.9], [2.01, 5.99, 32.81], [0.0, 8.0, 30.79], [0.06, 5.98, 30.78], [2.01, 8.05, 30.8], [2.01, 5.92, 28.74], [3.94, 3.92, 28.76], [4.02, 7.99, 46.44], [6.03, 5.97, 46.38], [4.02, 7.99, 44.37], [4.02, 5.98, 44.37], [6.03, 7.99, 44.37], [6.03, 5.97, 42.36], [4.02, 8.0, 42.26], [6.03, 5.97, 39.7], [4.02, 7.99, 39.6], [6.03, 5.97, 37.59], [6.03, 7.99, 37.59], [4.02, 5.97, 37.59], [0.0, 3.96, 35.58], [6.03, 5.97, 35.48], [4.03, 7.98, 32.9], [6.03, 5.99, 32.8], [4.02, 8.0, 30.79], [3.96, 5.98, 30.78], [6.03, 7.93, 30.73], [6.03, 5.91, 28.75], [0.08, 3.92, 28.76], [8.04, 3.96, 46.44], [2.01, 1.94, 46.38], [8.04, 3.96, 44.37], [8.04, 1.94, 44.37], [2.01, 3.96, 44.37], [2.01, 1.94, 42.36], [-0.0, 3.96, 42.26], [2.01, 1.94, 39.7], [0.0, 3.96, 39.6], [2.01, 1.94, 37.59], [2.01, 3.96, 37.59], [-0.0, 1.94, 37.59], [4.02, 7.99, 35.58], [2.01, 1.94, 35.48], [8.02, 3.97, 32.92], [2.01, 1.93, 32.81], [0.0, 3.96, 30.84], [7.98, 1.94, 30.83], [2.01, 3.92, 30.86], [2.01, 1.99, 28.73], [3.95, 8.06, 28.68], [4.02, 3.96, 46.44], [6.03, 1.94, 46.38], [4.02, 3.96, 44.37], [4.02, 1.94, 44.37], [6.03, 3.96, 44.37], [6.03, 1.94, 42.36], [4.02, 3.96, 42.26], [6.03, 1.94, 39.7], [4.02, 3.96, 39.6], [6.03, 1.94, 37.59], [6.03, 3.96, 37.59], [4.02, 1.94, 37.59], [0.0, 7.99, 35.58], [6.03, 1.94, 35.48], [4.04, 3.97, 32.92], [6.03, 1.93, 32.81], [4.01, 3.96, 30.84], [4.07, 1.94, 30.83], [6.03, 4.0, 30.78], [6.03, 1.99, 28.77], [0.07, 8.06, 28.68]], "largest_force_eV_per_A": 0.072}, "notes_on_the_results": {"warnings": ["PrScO₃'s bare levels, and so the dipole, are those of its partly filled plane, and may be far from a real surface's. So may the line-up, where the crystals hardly bond."]}, "run_times": ["structure search with the learned potential PET-MAD and D3 (184 atoms): 448 s on 16 vCPUs (AMD EPYC).", "r²SCAN+rVV10 potentials and edges of a bulk crystal in our DFT code, 2 runs (7 to 20 atoms): 5 to 6 s each on 16 vCPUs (AMD EPYC).", "HSE06 band edges of a bulk crystal in our DFT code (20 atoms): 122 s on 60 vCPUs (AMD EPYC).", "HSE06 band edges of a bulk crystal in our DFT code (7 atoms): 8 s on 16 vCPUs (Intel Xeon).", "r²SCAN+rVV10 relaxation of a slab in our DFT code, 7 runs (84 to 184 atoms): 73 to 973 s each on 16 vCPUs (AMD EPYC, Intel Xeon).", "r²SCAN+rVV10 single point of a slab in our DFT code, 7 runs (84 to 184 atoms): 92 to 554 s each on 16 vCPUs (Intel Xeon)."]}